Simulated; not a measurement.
{"series": "Paramagnetic pairs with an interstitial H in θ-Al₂O₃, at the charge +1", "what_changes": "its partner (a small v is a vacancy)", "about": "These values are gathered from the members' own records, and the series may have further members that aren't given here. A pair of members is compared in the methods that have both. The methods disagree on it if two put it in opposite orders, each by more than any stated margin, and it's otherwise too close to tell if one is within that margin. Signs are counted likewise. A percentage is null where the mean size is within the margin. Agreement between methods doesn't show that they're right.", "quantities": [{"quantity": "the principal hyperfine coupling of ²⁷Al, for the shell and along the axis where it's largest in HSE06, in MHz", "methods_and_checks": ["These are calculated by DFT in VASP, in HSE06, a dielectric-dependent PBE0, r²SCAN and PBEsol, all at HSE06's static structure, with no spin–orbit coupling. Even in the hybrids, a small isotropic part can be off by tens of per cent or more for that reason, as each record's tests on radicals show. Each cell has one k-point. For the same spin density a coupling goes as 1/S. Against measured couplings, HSE06's median error in size was 7% for nuclei other than transition-metal guests' own, which passed our check, and 39% for those, which missed it: d³ and d⁵ ions were too small, and the d⁷ and d⁸ ions of Co, Ni and Cu too large."], "members": [{"member": "F_O, S = 1/2", "note": "on site 1 of O's 3 kinds (3 Al at a mean 1.83 Å in the crystal); never the lowest charge", "HSE06": 74.5, "DD-PBE0": 71.8, "r²SCAN": 74.2, "PBEsol": 94.2}, {"member": "H_i, S = 1/2", "note": "never the lowest charge", "HSE06": 20.2, "DD-PBE0": 19.0, "r²SCAN": 21.8, "PBEsol": 26.2}, {"member": "Hf_Al, S = 1/2", "note": "on site 2 of Al's 2 kinds (6 O at a mean 1.93 Å in the crystal); never the lowest charge", "HSE06": 47.6, "DD-PBE0": 45.2, "r²SCAN": 49.0, "PBEsol": 57.9}, {"member": "Mg_Al, S = 1/2", "note": "on site 2 of Al's 2 kinds (6 O at a mean 1.93 Å in the crystal)", "HSE06": -23.5, "DD-PBE0": -24.6, "r²SCAN": -19.9, "PBEsol": -14.6}, {"member": "N_O, S = 1/2", "note": "on site 3 of O's 3 kinds (3 Al at a mean 1.79 Å in the crystal); never the lowest charge", "HSE06": -39.7, "DD-PBE0": -41.2, "r²SCAN": -41.7, "PBEsol": -35.8}, {"member": "Si_Al, S = 1/2", "note": "on site 1 of Al's 2 kinds (4 O at a mean 1.77 Å in the crystal); never the lowest charge", "HSE06": 22.3, "DD-PBE0": 20.9, "r²SCAN": 23.8, "PBEsol": 28.6}, {"member": "v_Al, S = 3/2", "note": "on site 1 of Al's 2 kinds (4 O at a mean 1.77 Å in the crystal)", "HSE06": -20.9, "DD-PBE0": -23.2, "r²SCAN": -17.4, "PBEsol": -14.5}], "agreement": {"margin": 1.0, "all methods": {"on_each_member's_sign": {"agree": 7, "disagree": 0}, "on_each_pair's_order": {"agree": 20, "disagree": 0, "too_close_to_tell": 1}}, "DD-PBE0 against HSE06": {"on_each_member's_sign": {"agree": 7, "disagree": 0}, "on_each_pair's_order": {"agree": 21, "disagree": 0}, "mean_difference": -1.8, "mean_absolute_difference_as_percent_of_the_mean_size": 5.1, "mean_absolute_difference_in_changes_between_members_as_percent_of_their_mean_size": 1.5}, "r²SCAN against HSE06": {"on_each_member's_sign": {"agree": 7, "disagree": 0}, "on_each_pair's_order": {"agree": 21, "disagree": 0}, "mean_difference": 1.33, "mean_absolute_difference_as_percent_of_the_mean_size": 5.6, "mean_absolute_difference_in_changes_between_members_as_percent_of_their_mean_size": 4.7}, "PBEsol against HSE06": {"on_each_member's_sign": {"agree": 7, "disagree": 0}, "on_each_pair's_order": {"agree": 20, "disagree": 0, "too_close_to_tell": 1}, "mean_difference": 8.79, "mean_absolute_difference_as_percent_of_the_mean_size": 24.7, "mean_absolute_difference_in_changes_between_members_as_percent_of_their_mean_size": 11.1}}}, {"quantity": "the principal hyperfine coupling of ¹⁷O, for the shell and along the axis where it's largest in HSE06, in MHz", "methods_and_checks": ["These are calculated by DFT in VASP, in HSE06, a dielectric-dependent PBE0, r²SCAN and PBEsol, all at HSE06's static structure, with no spin–orbit coupling. Even in the hybrids, a small isotropic part can be off by tens of per cent or more for that reason, as each record's tests on radicals show. Each cell has one k-point. For the same spin density a coupling goes as 1/S. Against measured couplings, HSE06's median error in size was 7% for nuclei other than transition-metal guests' own, which passed our check, and 39% for those, which missed it: d³ and d⁵ ions were too small, and the d⁷ and d⁸ ions of Co, Ni and Cu too large."], "members": [{"member": "F_O, S = 1/2", "note": "on site 1 of O's 3 kinds (3 Al at a mean 1.83 Å in the crystal); never the lowest charge", "HSE06": -236.0, "DD-PBE0": -243.0, "r²SCAN": -245.0, "PBEsol": -211.0}, {"member": "H_i, S = 1/2", "note": "never the lowest charge", "HSE06": -188.0, "DD-PBE0": -193.0, "r²SCAN": -196.0, "PBEsol": -169.0}, {"member": "Hf_Al, S = 1/2", "note": "on site 2 of Al's 2 kinds (6 O at a mean 1.93 Å in the crystal); never the lowest charge", "HSE06": -207.0, "DD-PBE0": -211.0, "r²SCAN": -210.0, "PBEsol": -196.0}, {"member": "Mg_Al, S = 1/2", "note": "on site 2 of Al's 2 kinds (6 O at a mean 1.93 Å in the crystal)", "HSE06": -294.0, "DD-PBE0": -318.0, "r²SCAN": -258.0, "PBEsol": -151.0}, {"member": "N_O, S = 1/2", "note": "on site 3 of O's 3 kinds (3 Al at a mean 1.79 Å in the crystal); never the lowest charge", "HSE06": -41.4, "DD-PBE0": -40.8, "r²SCAN": -46.8, "PBEsol": -44.9}, {"member": "Si_Al, S = 1/2", "note": "on site 1 of Al's 2 kinds (4 O at a mean 1.77 Å in the crystal); never the lowest charge", "HSE06": -214.0, "DD-PBE0": -221.0, "r²SCAN": -221.0, "PBEsol": -189.0}, {"member": "v_Al, S = 3/2", "note": "on site 1 of Al's 2 kinds (4 O at a mean 1.77 Å in the crystal)", "HSE06": -104.0, "DD-PBE0": -107.0, "r²SCAN": -120.0, "PBEsol": -81.5}], "agreement": {"margin": 1.0, "all methods": {"on_each_member's_sign": {"agree": 7, "disagree": 0}, "on_each_pair's_order": {"agree": 16, "disagree": 5}}, "DD-PBE0 against HSE06": {"on_each_member's_sign": {"agree": 7, "disagree": 0}, "on_each_pair's_order": {"agree": 21, "disagree": 0}, "mean_difference": -7.06, "mean_absolute_difference_as_percent_of_the_mean_size": 3.9, "mean_absolute_difference_in_changes_between_members_as_percent_of_their_mean_size": 8.1}, "r²SCAN against HSE06": {"on_each_member's_sign": {"agree": 7, "disagree": 0}, "on_each_pair's_order": {"agree": 21, "disagree": 0}, "mean_difference": -1.77, "mean_absolute_difference_as_percent_of_the_mean_size": 6.6, "mean_absolute_difference_in_changes_between_members_as_percent_of_their_mean_size": 16.3}, "PBEsol against HSE06": {"on_each_member's_sign": {"agree": 7, "disagree": 0}, "on_each_pair's_order": {"agree": 16, "disagree": 5}, "mean_difference": 34.6, "mean_absolute_difference_as_percent_of_the_mean_size": 19.4, "mean_absolute_difference_in_changes_between_members_as_percent_of_their_mean_size": 45.2}}}]}